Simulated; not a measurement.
{"film": "amorphous In–Si oxide (In:Si = 14:1)", "defect": "an oxygen vacancy", "series": "Oxygen vacancies in amorphous In–Si oxide (In:Si = 14:1), from site to site", "method": "Plane-wave PAW DFT in our DFT code, at the one k-point (¼, ¼, ¼) and at the film's own fixed lattice. r²SCAN found the structures, with the middle of a smooth cutoff at 330 eV in the searches and then at 540 eV. HSE06, DD-PBE0 and HISS are single points at those structures, at 510 eV. DD-PBE0 has 1/ε∞ = 0.252 of exact exchange, by the film's calculated ε∞, and HISS is a double range-separated hybrid. An even number of electrons was relaxed without spin, and then tested for a lower magnetic state in r²SCAN, but in the hybrids only at saddles with a narrow gap. \"HSE06, relaxed\" is no single point, but has each structure converged again in HSE06. At each charge DFT relaxed starting structures about the site, and for a full shell that stayed there a learned potential proposed more. The lowest form at the site was taken, which needn't be the lowest in the cell. Where hops were searched, it then settled, step by step, into any lower minimum that it reaches with its electrons kept, either over less than 0.2 eV or, if that minimum is no hop away, by a way no higher than its lowest hop. Values are for the settled form unless they say otherwise. A vacancy lies at that O site of the perfect film which is left over when all O are matched to those by the least movement, so it can move while trapped electrons stay on some of the same metals. An ionised one often settles at another site, and its main level then includes that move. Annealing, which wasn't done, would let an ionised one find lower sites and the glass close up further about it, and so raise its levels. Where no other start held two electrons, some moved metals or an O by 1 to 3 Å to make room for them, and how fast such a form arises is unknown. A hop moves an O or H by over 1.5 Å to another site, or changes what an H is bonded to. It keeps any trapped electrons at every minimum and saddle on its way, and in r²SCAN has a barrier back of at least 0.15 eV. Its barrier is r²SCAN's highest saddle over the start, with no zero-point energy or correction for images. Where it has several, those within 0.1 eV of that one were tested too, and some lower ones, as where its prefactor is large. Its rate adds the waiting time over any of them that lengthens the wait by a quarter or more in some method. An untested one may still be the slowest. A rate is along that one way, and counts no time in any minimum but the start. A hop's end may fall further. A single hop may be undone, so these aren't the activation energies of diffusion. Climbing-image nudged elastic bands (NEBs) ran towards the likeliest neighbouring minima. A saddle was sought at each hump, and any that converged was relaxed down both sides, until saddles, or NEBs with no hump, joined the two ends, or a few rounds had run. The lowest hops found are given, with each sort of end in turn. Rates are from harmonic transition-state theory with quantum modes and no thermal expansion, times Skodje and Truhlar's tunnelling factor for a parabolic barrier. A prefactor is one saddle's rate divided by exp(−barrier/kT), so it includes the zero-point energy, which the barrier leaves out. Every method's rate has r²SCAN's prefactor, in which any other mode within 15 cm⁻¹ of zero counts as 15. The modes are the whole cell's, at the lower cutoff. Structures and charges are r²SCAN's. A metal counts as bonded to O and to H within 2.65 and 2.45 Å for In and 2.15 and 1.95 Å for Si. A bond to O is broken or made if it passes that by 0.15 Å on both sides. Coordinates are in Å from the O, the vacant site, the H or the middle of two H.", "film's_making": "The film is modelled by 6 cubic and periodic cells of 152 atoms, with no surface and no hydrogen of their own. They're fully oxidised (In at +3, Si at +4), so no cation dopes them, and they have no carriers. A learned potential cooled each from a melt, at 30 K/ps from 1,900 to 700 K, at no pressure. Its cations began mixed at random, and cells so small can't show whether they would separate. 1 more of this film's cells was dropped for beginning to crystallise. r²SCAN relaxed the cells to zero pressure, though a cube keeps a shear stress, mostly of 1 to 2 GPa, and aged them: it put a vacancy (neutral, and +2) or a proton at each O, or a hydride beside each metal atom, relaxed, undid that and relaxed again, and kept forms that were over 0.04 eV lower with no O–O or metal–metal bond. A wider search can still find lower ones. A sputtered or ALD film isn't made so, and its structure may differ.", "known_errors": "A random sample of defects was repeated, across some tens of amorphous oxides of In or Sn with various other cations. At the same structures, 55 r²SCAN barriers differed in VASP by 0.04 eV (root mean square; 5% of their mean). Against the RPA at the same structures, 227 barriers differed by 14% of their mean in r²SCAN, 8% in HSE06, 7% in DD-PBE0 and 18% in HISS (root mean squares). On average r²SCAN's were 7% lower, and HISS's 7% higher. The following tests are of the same methods in amorphous In–Ga–Zn oxides, and not in this film. At 34 sites r²SCAN's search was repeated with twice the effort and another seed. Of their 50 lowest barriers, 37 stayed within 0.05 eV. The rest moved by a median of 24%, and three several-fold, mostly as the defect began in another form. At the full cutoff and with opposite finite differences, 12 hops' r²SCAN prefactors moved by 0.08 of a decade (root mean square; 20%), but the harmonic approximation itself wasn't tested. Converged again in cells eight times as large, in r²SCAN at the lower cutoff, 61 barriers moved by 0.10 eV (root mean square; 12% of their mean), and most where the defect rearranges the film widely. Nine more had saddles whose filled level lay over r²SCAN's conduction edge or within 0.3 eV of it, and at least four of those ionised. Even with their electrons kept at the defect, the nine fell by 25% on average (17% in HSE06 at those structures), and two by over 75%. ", "lab_check": "Nothing that this method gives for defects in this film has been checked against measurements. Against six measured amorphous oxides with Sn or Mg, HSE06's gaps were on average 31% too narrow, and HISS's and DD-PBE0's 12 and 15% off (root mean squares). What follows is of the same method in oxides of In, Ga and Zn alone. We found no measured barrier or rate that is known to be this defect's, so these values are unchecked. Models of films' anneals and transistors' drift that were built on like calculations have missed their tests against measurements.", "cell": {"atoms": "In56 Si4 O92", "side_Å": 12.6, "film's_density_g/cm³": 6.66}, "site": "cell 2, site 125 (In4), an O that was chosen at random, apart from its cell's others", "charges": [{"charge": "+2", "start": {"vacant_O_site_in_the_perfect_film": {"its_metals_(and_how_many_O_each_has)": "In at 2.14 Å (6 O), In at 2.16 Å (6 O), In at 2.19 Å (6 O), In at 2.32 Å (6 O)", "Bader_charge_e": -1.3, "electron's_potential_energy_over_the_mean_at_O_eV": 0.23}}, "search": "12 relaxations at neighbouring places, 24 NEBs and 18 saddles", "hops": [{"hop": "the vacancy moves", "saddles_on_the_way": 5, "film's_change": {"furthest_move": "O by 1.79 Å", "move_over_0.5_Å": "13 O and 6 In", "bonds_broken": "12 In–O", "bonds_made": "12 In–O"}, "saddle": {"its_unstable_mode_moves_most": "O", "moving_O's_metals": "In at 1.99 Å (5 O), In at 2.07 Å (5 O)", "atoms_within_3.5_Å_of_the_moving_O_xyz": "O 0.00 0.00 0.00; In -1.17 -1.41 0.80; In 1.09 1.37 1.11; O 0.71 1.31 -2.03; In 2.11 -1.67 0.24; In -1.15 0.51 -2.48; O 1.84 -1.62 -1.81; O 2.58 -0.16 1.68; O 0.19 -2.92 1.02; O -1.41 -0.50 2.74; O -0.26 3.18 0.56; O -1.29 -2.86 -1.12; O 2.33 2.41 -0.27", "imaginary_wavenumber_cm⁻¹": 125}, "end": {"metals_about_the_emptied_site": "In3"}, "end_over_the_start_eV": {"r²SCAN": 0.01, "HSE06": 0.16, "DD-PBE0": 0.16, "HISS": 0.32}, "barrier_eV": {"r²SCAN": 0.45, "HSE06": 0.54, "DD-PBE0": 0.53, "HISS": 0.63, "HSE06, relaxed": 0.54}, "barrier's_range_across_methods": {"eV": 0.18, "percent_of_their_mean": 34}, "zero-point_change_eV": -0.03, "other_saddles_that_slow_it": [{"over_r²SCAN's_highest_eV": {"r²SCAN": -0.09, "HSE06": -0.29, "DD-PBE0": -0.29, "HISS": -0.51}, "imaginary_wavenumber_cm⁻¹": 69, "zero-point_change_eV": 0.04, "prefactor_THz": {"100 °C": 0.66, "250 °C": 0.83, "400 °C": 0.92}}, {"over_r²SCAN's_highest_eV": {"r²SCAN": -0.1, "HSE06": -0.33, "DD-PBE0": -0.32, "HISS": -0.55}, "imaginary_wavenumber_cm⁻¹": 44, "zero-point_change_eV": 0.04, "prefactor_THz": {"100 °C": 4.0, "250 °C": 5.1, "400 °C": 5.7}}], "rates": {"100 °C": {"prefactor_THz": 66.0, "log10_of_the_rate_per_second": {"r²SCAN": 6.9, "HSE06": 6.6, "DD-PBE0": 6.6, "HISS": 5.3, "HSE06, relaxed": 6.5}, "range_in_decades": 1.6}, "250 °C": {"prefactor_THz": 65.0, "log10_of_the_rate_per_second": {"r²SCAN": 8.4, "HSE06": 8.6, "DD-PBE0": 8.6, "HISS": 7.7, "HSE06, relaxed": 8.6}, "range_in_decades": 0.9}, "400 °C": {"prefactor_THz": 64.0, "log10_of_the_rate_per_second": {"r²SCAN": 9.2, "HSE06": 9.6, "DD-PBE0": 9.6, "HISS": 9.1, "HSE06, relaxed": 9.6}, "range_in_decades": 0.6}}, "notes": ["At the end, relaxing in HSE06 led to another structure, with a move of 0.7 Å, so that has no value.", "Its rates count the other saddles given too, while the barrier and the prefactor beside them are those of r²SCAN's highest alone. A height over it is from single points at both saddles, as the search left them, with spin tested only at a narrow gap. Relaxed HSE06 takes HSE06's."]}, {"hop": "the vacancy moves", "saddles_on_the_way": 1, "film's_change": {"furthest_move": "O by 1.93 Å", "move_over_0.5_Å": "12 O and 5 In", "bonds_broken": "11 In–O", "bonds_made": "9 In–O"}, "saddle": {"its_unstable_mode_moves_most": "O", "moving_O's_metals": "In at 2.05 Å (5 O), In at 2.12 Å (5 O), In at 2.20 Å (6 O)", "atoms_within_3.5_Å_of_the_moving_O_xyz": "O 0.00 0.00 0.00; In 0.54 -0.33 1.95; In 0.84 1.08 -1.62; In -0.43 -1.88 -1.06; O -2.29 -0.80 -1.20; O 1.16 -0.88 -2.29; O -0.60 -2.73 0.86; In -2.55 1.27 -0.96; O 0.56 2.91 -0.77; O 0.51 1.75 2.47; O 2.68 0.09 1.74", "imaginary_wavenumber_cm⁻¹": 35}, "end": {"metals_about_the_emptied_site": "In4"}, "end_over_the_start_eV": {"r²SCAN": 0.42, "HSE06": 0.39, "DD-PBE0": 0.38, "HISS": 0.31, "HSE06, relaxed": 0.43}, "barrier_eV": {"r²SCAN": 0.63, "HSE06": 0.62, "DD-PBE0": 0.61, "HISS": 0.58}, "barrier's_range_across_methods": {"eV": 0.05, "percent_of_their_mean": 8}, "zero-point_change_eV": 0.02, "rates": {"100 °C": {"prefactor_THz": 2.3, "log10_of_the_rate_per_second": {"r²SCAN": 3.9, "HSE06": 4.0, "DD-PBE0": 4.1, "HISS": 4.5}, "range_in_decades": 0.6}, "250 °C": {"prefactor_THz": 2.7, "log10_of_the_rate_per_second": {"r²SCAN": 6.4, "HSE06": 6.5, "DD-PBE0": 6.5, "HISS": 6.8}, "range_in_decades": 0.5}, "400 °C": {"prefactor_THz": 2.9, "log10_of_the_rate_per_second": {"r²SCAN": 7.8, "HSE06": 7.9, "DD-PBE0": 7.9, "HISS": 8.1}, "range_in_decades": 0.4}}, "notes": ["At the saddle, a run in relaxed HSE06 failed."]}, {"hop": "the vacancy moves", "saddles_on_the_way": 5, "film's_change": {"furthest_move": "O by 2.21 Å", "move_over_0.5_Å": "15 O and 3 In", "bonds_broken": "15 In–O", "bonds_made": "14 In–O"}, "saddle": {"its_unstable_mode_moves_most": "O", "moving_O's_metals": "In at 1.98 Å (5 O), In at 2.01 Å (5 O)", "atoms_within_3.5_Å_of_the_moving_O_xyz": "O 0.00 0.00 0.00; In -0.24 1.19 1.56; In 0.92 -1.21 -1.32; O -1.15 -2.17 -1.05; O -2.28 0.53 1.29; In -2.22 -1.43 0.55; O 2.75 -0.31 -0.66; O 0.21 0.02 -2.97; O 1.84 1.74 1.81; In 2.81 1.74 -0.05; In -0.23 2.18 -2.50; In -2.02 -0.46 -2.61; O -2.14 1.52 -2.06", "imaginary_wavenumber_cm⁻¹": 155}, "end": {"metals_about_the_emptied_site": "In4"}, "end_over_the_start_eV": {"r²SCAN": 0.82, "HSE06": 0.78, "DD-PBE0": 0.78, "HISS": 0.75, "HSE06, relaxed": 0.82}, "barrier_eV": {"r²SCAN": 1.53, "HSE06": 1.41, "DD-PBE0": 1.41, "HISS": 1.32, "HSE06, relaxed": 1.44}, "barrier's_range_across_methods": {"eV": 0.21, "percent_of_their_mean": 15}, "zero-point_change_eV": 0.05, "rates": {"100 °C": {"prefactor_THz": 1.0, "log10_of_the_rate_per_second": {"r²SCAN": -8.6, "HSE06": -7.0, "DD-PBE0": -7.0, "HISS": -5.8, "HSE06, relaxed": -7.5}, "range_in_decades": 2.8}, "250 °C": {"prefactor_THz": 1.4, "log10_of_the_rate_per_second": {"r²SCAN": -2.6, "HSE06": -1.4, "DD-PBE0": -1.4, "HISS": -0.6, "HSE06, relaxed": -1.7}, "range_in_decades": 2.0}, "400 °C": {"prefactor_THz": 1.6, "log10_of_the_rate_per_second": {"r²SCAN": 0.8, "HSE06": 1.7, "DD-PBE0": 1.7, "HISS": 2.3, "HSE06, relaxed": 1.4}, "range_in_decades": 1.6}}}]}], "note_on_the_runs": "A run of rough relaxations has up to four, with the time of all and the steps of the longest.", "run_times": ["rough r²SCAN relaxations of a search, in our DFT code, 3 runs (151 atoms): 367 to 590 s each on 4 vCPUs (AMD EPYC, Intel Xeon).", "rough r²SCAN bands, with their saddles and descents, in our DFT code, 24 runs (151 atoms): 167 to 6,938 s each on 4 vCPUs (AMD EPYC, Intel Xeon).", "r²SCAN saddle search and single point, in our DFT code, 3 runs (151 atoms): 599 to 708 s each on 8 vCPUs (Intel Xeon).", "single points in HSE06, DD-PBE0, HISS, with the search for lower states, in our DFT code, 6 runs (151 atoms): 36 to 53 s each on one H100.", "HSE06 saddle search and single point, in our DFT code, 2 runs (151 atoms): 29 to 30 s each on one H100.", "r²SCAN relaxation and single point, in our DFT code, 3 runs (151 atoms): 460 to 565 s each on 8 vCPUs (Intel Xeon).", "HSE06 relaxation and single point, in our DFT code, 3 runs (151 atoms): 24 to 39 s each on one H100.", "the whole cell's rough r²SCAN force constants, by finite differences, in our DFT code, 6 runs (151 atoms): 128 to 177 s each on one H100.", "single points in r²SCAN, HSE06, DD-PBE0, HISS, with the search for lower states, in our DFT code, 3 runs (151 atoms): 36 to 40 s each on one H100."]}